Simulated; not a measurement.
{"material": "Fm-3m CaF₂(110) on P6₃mc AlN(11-20)", "family": "junctions of semiconductors and insulators", "design": {"substrate": "AlN", "film": "CaF2", "fit": 1}, "method": "One abrupt interface between two stoichiometric slabs in vacuum, at 0 K, with the film strained to the substrate. Indices are on the axes of each space group's standard setting. Each crystal was relaxed beforehand in r²SCAN+rVV10 in VASP. The learned potential PET-MAD ranked its faces and endings, and with D3 chose the arrangement, and but for magnetic metals and some other magnets set the film's thinning and inner displacements and each slab's far face, which DFT holds as they are. r²SCAN+rVV10 in our DFT code (PAW, 480 eV, dipole correction) relaxed up to 6 Å on each side of the interface, and the same atoms of each slab alone, for up to three pairs of endings. The values are those of the pair with the highest work of separation less the cost of its two cuts, which is the potential's less what the bare slabs gain in DFT. Band edges are those of the unstrained bulk crystals in HSE06, plus any spin–orbit shift from r²SCAN in VASP, lined up by the atoms' potentials in each slab's middle, and followed to the interface along any field there.", "check_against_measurements": {"summary": "The valence offsets were compared with published measurements on 103 pairs, whatever face was measured, and the conduction offsets on 40, many of them derived from measured gaps. They were 0.91 and 0.93 eV off (root mean square). Half of the valence offsets were within 0.38 eV, but 19 missed by over 1 eV, and the worst by 3.9 eV. Sorted afterwards, those with a face that is said to be made neutral by a partly filled plane, or with a warning of a field, did no better than predicting no change, and those with a gap of over 6 eV were about 1.2 eV off. The work and the dipole are unchecked. About a fifth of the library was added after this comparison: most of its magnets, ordered alloys and semimetals, every crystal of over 24 atoms, and those with Pr, Nd or a noble gas.", "properties": {"valence offset": {"bar": "missed, with a mean error in a change of 0.92 eV, against a bar of 0.35 and 1.76 for predicting no change", "least_change_taken_as_resolved": "0.95 eV"}, "conduction offset": {"bar": "missed, with a mean error in a change of 0.70 eV, against a bar of 0.35 and 1.42 for predicting no change", "least_change_taken_as_resolved": "0.95 eV"}}}, "known_limit": "Our DFT code often warns that a k-mesh, which is shifted off Γ, lacks the crystal's symmetry. For 107 bulk crystals with that warning, the HSE06 gaps were within 0.1 eV of VASP's. Its effect on the slabs is untested.", "warnings": ["Nothing tests how far the two crystals would react in time, or whether this interface could be grown. Other faces, endings or oxygen contents can give very different values."], "caution": "Some of these results are doubtful; see the notes after them.", "substrate": {"formula": "AlN", "space_group": "P6_3mc", "lattice_lengths_A": [3.102, 3.102, 4.972], "face": "(11-20)", "cells_in_the_ending": 1, "outer_planes_before_relaxing": "Al₂N₂, Al₂N₂ at 1.6 Å", "on_the_relaxed_bare_face": "each element's outermost atom lies at a depth of 0.0 Å for N and 0.2 Å for Al", "hse06_gap_eV": 5.64, "r2scan_rvv10_gap_without_spin_orbit_coupling_eV": 4.88, "spin_orbit_coupling_included": false, "bare_ionisation_energy_eV": 6.85, "bare_electron_affinity_eV": 1.2}, "film": {"formula": "CaF2", "space_group": "Fm-3m", "lattice_lengths_A": [5.427, 5.427, 5.427], "face": "(110)", "cells_in_the_ending": 1, "outer_planes_before_relaxing": "CaF₂, CaF₂ at 1.9 Å", "on_the_relaxed_bare_face": "each element's outermost atom lies at a depth of 0.0 Å for F and 0.2 Å for Ca", "note": "The lattice lengths are the unstrained crystal's, and the bare levels the strained film's.", "hse06_gap_eV": 9.49, "r2scan_rvv10_gap_without_spin_orbit_coupling_eV": 7.94, "spin_orbit_coupling_included": false, "bare_ionisation_energy_eV": 8.82, "bare_electron_affinity_eV": -0.67}, "fit": "4 cells of CaF₂(110) on 3 of AlN(11-20), with [001] along [1-100], in 80.1 Å² and 264 atoms; the film is strained by −1.0% and −2.8% in the plane and +2.0% along its normal", "values": {"valence_offset_eV": -4.18, "conduction_offset_eV": -0.33, "work_of_separation_J_per_m2": 1.32, "shortest_distance_across_A": 1.77, "interface_dipole_eV": -2.21, "alignment": "staggered (type II), with the lower conduction edge in CaF₂ and the higher valence edge in AlN"}, "standard_errors": {}, "definitions": {"valence_offset_eV": "The film's valence edge less the substrate's.", "conduction_offset_eV": "The film's conduction edge less the substrate's.", "work_of_separation_J_per_m2": "The energy to part the interface into two relaxed slabs, with the film still strained.", "shortest_distance_across_A": "The shortest distance between an atom of the substrate and one of the film.", "interface_dipole_eV": "How far joining raises the film's levels against the substrate's, from where a common vacuum level puts them."}, "search": ["the learned potential PET-MAD, with D3's dispersion, relaxed 32 placings, and has a work of separation of 1.53 J/m² for this one", "AlN ends, before relaxing and in one cell of its face, in Al₂N₂, Al₂N₂ at 1.6 Å", "CaF₂ ends, before relaxing and in one cell of its face, in CaF₂, CaF₂ at 1.9 Å"], "other_endings": [], "bonding": "shortest distance across 1.77 Å (F–Al, the film's atom first); contacts within 1.17 times their covalent radii and 0.7 Å of both atoms' shortest: F–Al 7.5 per nm² at 1.77–1.89 Å, Ca–N 7.5 per nm² at 2.35–2.78 Å", "structure": {"cell_A": [[0.0, 5.372, 0.0], [-14.915, 0.0, 0.0], [0.0, 0.0, 50.4]], "symbols": "Al Al N N Al Al N N Al Al N N Al Al N N Al Al N N Al Al N N Al Al N N Al Al N N Al Al N N Al Al N N Al Al N N Al Al N N Al Al N N Al Al N N Al Al N N Al Al N N Al Al N N Al Al N N Al Al N N Al Al N N Al Al N N Al Al N N Al Al N N Al Al N N Al Al N N Al Al N N Al Al N N Al Al N N Al Al N N Al Al N N Al Al N N Al Al N N Al Al N N Al Al N N Al Al N N Al Al N N Ca F F Ca F F Ca F F Ca F F Ca F F Ca F F Ca F F Ca F F Ca F F Ca F F Ca F F Ca F F Ca F F Ca F F Ca F F Ca F F Ca F F Ca F F Ca F F Ca F F Ca F F Ca F F Ca F F Ca F F Ca F F Ca F F Ca F F Ca F F Ca F F Ca F F Ca F F Ca F F Ca F F Ca F F Ca F F Ca F F Ca F F Ca F F Ca F F Ca F F", "substrate_atoms": 144, "positions_from_the_learned_potential_A": [[-5.07, 0.73, 7.0], [-7.56, 4.64, 7.0], [-6.84, 0.9, 6.83], [-9.32, 4.48, 6.83], [-4.97, 3.57, 8.31], [-7.46, 1.8, 8.31], [-6.87, 3.58, 8.35], [-9.35, 1.79, 8.35], [-4.98, 0.89, 9.93], [-7.47, 4.48, 9.93], [-6.88, 0.91, 9.91], [-9.37, 4.47, 9.91], [-4.98, 3.58, 11.46], [-7.47, 1.79, 11.46], [-6.88, 3.58, 11.46], [-9.36, 1.79, 11.46], [-4.98, 0.9, 13.01], [-7.47, 4.48, 13.01], [-6.88, 0.9, 13.01], [-9.36, 4.48, 13.01], [-4.98, 3.58, 14.56], [-7.47, 1.79, 14.56], [-6.88, 3.58, 14.56], [-9.36, 1.79, 14.56], [-4.98, 0.9, 16.11], [-7.47, 4.48, 16.11], [-6.88, 0.9, 16.11], [-9.36, 4.48, 16.11], [-4.98, 3.58, 17.66], [-7.47, 1.79, 17.66], [-6.88, 3.58, 17.66], [-9.36, 1.79, 17.66], [-4.98, 0.9, 19.21], [-7.46, 4.49, 19.21], [-6.88, 0.91, 19.2], [-9.36, 4.47, 19.21], [-4.97, 3.59, 20.76], [-7.47, 1.83, 20.74], [-6.88, 3.63, 20.76], [-9.36, 1.78, 20.77], [-4.97, 0.9, 22.28], [-7.47, 4.57, 22.33], [-6.86, 0.97, 22.29], [-9.37, 4.44, 22.36], [-5.05, 3.52, 23.76], [-7.45, 2.06, 23.72], [-6.87, 3.78, 23.86], [-9.24, 1.73, 23.89], [-0.1, 0.73, 7.0], [-2.59, 4.64, 7.0], [-1.86, 0.9, 6.83], [-4.35, 4.48, 6.83], [-14.91, 3.57, 8.31], [-2.48, 1.8, 8.31], [-1.89, 3.58, 8.35], [-4.38, 1.79, 8.35], [-0.01, 0.89, 9.93], [-2.49, 4.48, 9.93], [-1.91, 0.91, 9.91], [-4.39, 4.47, 9.91], [-0.01, 3.58, 11.46], [-2.49, 1.79, 11.46], [-1.9, 3.58, 11.46], [-4.39, 1.79, 11.46], [-0.01, 0.9, 13.01], [-2.49, 4.48, 13.01], [-1.91, 0.9, 13.01], [-4.39, 4.48, 13.01], [-0.01, 3.58, 14.56], [-2.49, 1.79, 14.56], [-1.91, 3.58, 14.56], [-4.39, 1.79, 14.56], [-0.01, 0.9, 16.11], [-2.49, 4.48, 16.11], [-1.91, 0.9, 16.11], [-4.39, 4.48, 16.11], [-0.01, 3.58, 17.66], [-2.49, 1.79, 17.66], [-1.91, 3.58, 17.66], [-4.39, 1.79, 17.66], [-0.01, 0.88, 19.21], [-2.49, 4.48, 19.22], [-1.9, 0.9, 19.21], [-4.39, 4.48, 19.2], [-0.01, 3.54, 20.75], [-2.49, 1.8, 20.77], [-1.91, 3.59, 20.77], [-4.38, 1.8, 20.72], [-0.01, 0.81, 22.33], [-2.46, 4.51, 22.38], [-1.91, 0.93, 22.36], [-4.37, 4.49, 22.3], [-14.91, 3.31, 23.73], [-2.6, 2.01, 23.78], [-1.78, 3.64, 23.89], [-4.42, 1.81, 23.75], [-10.05, 0.73, 7.0], [-12.53, 4.64, 7.0], [-11.81, 0.9, 6.83], [-14.29, 4.48, 6.83], [-9.94, 3.57, 8.31], [-12.43, 1.8, 8.31], [-11.84, 3.58, 8.35], [-14.32, 1.79, 8.35], [-9.95, 0.89, 9.93], [-12.44, 4.48, 9.93], [-11.85, 0.91, 9.91], [-14.34, 4.47, 9.91], [-9.95, 3.58, 11.46], [-12.44, 1.79, 11.46], [-11.85, 3.58, 11.46], [-14.33, 1.79, 11.46], [-9.95, 0.9, 13.01], [-12.44, 4.48, 13.01], [-11.85, 0.9, 13.01], [-14.34, 4.48, 13.01], [-9.95, 3.58, 14.56], [-12.44, 1.79, 14.56], [-11.85, 3.58, 14.56], [-14.34, 1.79, 14.56], [-9.95, 0.9, 16.11], [-12.44, 4.48, 16.11], [-11.85, 0.9, 16.11], [-14.34, 4.48, 16.11], [-9.95, 3.58, 17.66], [-12.44, 1.79, 17.66], [-11.85, 3.58, 17.66], [-14.34, 1.79, 17.66], [-9.95, 0.89, 19.22], [-12.44, 4.47, 19.2], [-11.85, 0.89, 19.2], [-14.33, 4.46, 19.2], [-9.95, 3.57, 20.77], [-12.43, 1.78, 20.76], [-11.84, 3.57, 20.72], [-14.33, 1.75, 20.76], [-9.92, 0.87, 22.38], [-12.43, 4.47, 22.28], [-11.82, 0.88, 22.3], [-14.32, 4.4, 22.29], [-10.06, 3.37, 23.78], [-12.51, 1.85, 23.76], [-11.87, 3.56, 23.75], [-14.33, 1.59, 23.87], [-6.44, 2.7, 43.38], [-4.57, 4.0, 43.56], [-4.57, 1.4, 43.57], [-4.57, 0.01, 41.66], [-6.44, 1.37, 41.56], [-6.44, 4.03, 41.56], [-6.44, 2.7, 39.61], [-4.57, 4.07, 39.64], [-4.57, 1.33, 39.64], [-4.57, 0.01, 37.67], [-6.44, 1.38, 37.67], [-6.44, 4.02, 37.67], [-6.44, 2.7, 35.71], [-4.57, 4.06, 35.71], [-4.57, 1.34, 35.71], [-4.57, 0.01, 33.76], [-6.44, 1.38, 33.76], [-6.44, 4.02, 33.76], [-6.44, 2.7, 31.8], [-4.57, 4.06, 31.8], [-4.57, 1.34, 31.8], [-4.58, 0.05, 29.87], [-6.48, 1.44, 29.74], [-6.44, 4.07, 29.81], [-6.48, 2.92, 27.89], [-4.3, 4.3, 27.94], [-4.62, 1.64, 27.75], [-4.74, 0.63, 25.8], [-6.78, 1.57, 25.36], [-6.38, 4.8, 26.73], [-10.17, 2.7, 43.38], [-8.3, 4.0, 43.56], [-8.3, 1.4, 43.57], [-8.3, 0.01, 41.66], [-10.17, 1.37, 41.56], [-10.17, 4.03, 41.56], [-10.17, 2.7, 39.61], [-8.3, 4.07, 39.64], [-8.3, 1.33, 39.64], [-8.3, 0.01, 37.67], [-10.17, 1.38, 37.67], [-10.17, 4.02, 37.67], [-10.17, 2.7, 35.71], [-8.3, 4.06, 35.71], [-8.3, 1.34, 35.71], [-8.3, 0.01, 33.76], [-10.17, 1.38, 33.76], [-10.17, 4.02, 33.76], [-10.17, 2.7, 31.8], [-8.3, 4.06, 31.8], [-8.3, 1.34, 31.8], [-8.31, 0.02, 29.86], [-10.09, 1.37, 29.88], [-10.21, 4.01, 29.83], [-10.17, 2.63, 27.99], [-8.5, 4.1, 27.86], [-8.34, 1.41, 27.6], [-8.23, 5.32, 25.8], [-11.71, 1.39, 25.26], [-9.96, 3.98, 25.55], [-13.89, 2.7, 43.38], [-12.03, 4.0, 43.56], [-12.03, 1.4, 43.57], [-12.03, 0.01, 41.66], [-13.9, 1.37, 41.56], [-13.9, 4.03, 41.56], [-13.9, 2.7, 39.61], [-12.03, 4.07, 39.64], [-12.03, 1.33, 39.64], [-12.03, 0.01, 37.67], [-13.9, 1.38, 37.67], [-13.9, 4.02, 37.67], [-13.9, 2.7, 35.71], [-12.03, 4.06, 35.71], [-12.03, 1.34, 35.71], [-12.03, 0.01, 33.76], [-13.9, 1.38, 33.76], [-13.9, 4.02, 33.76], [-13.9, 2.7, 31.8], [-12.03, 4.06, 31.8], [-12.03, 1.34, 31.8], [-12.04, 5.35, 29.88], [-13.91, 1.33, 29.83], [-13.93, 3.96, 29.74], [-13.92, 2.48, 27.9], [-12.07, 3.8, 27.76], [-11.81, 1.17, 27.99], [-12.21, 4.75, 25.77], [-13.82, 0.6, 26.72], [-14.24, 3.81, 25.36], [-2.71, 2.7, 43.38], [-0.84, 4.0, 43.56], [-0.84, 1.4, 43.57], [-0.84, 0.01, 41.66], [-2.71, 1.37, 41.56], [-2.71, 4.03, 41.56], [-2.71, 2.7, 39.61], [-0.85, 4.07, 39.64], [-0.84, 1.33, 39.64], [-0.85, 0.01, 37.67], [-2.71, 1.38, 37.67], [-2.71, 4.02, 37.67], [-2.71, 2.7, 35.71], [-0.85, 4.06, 35.71], [-0.85, 1.34, 35.71], [-0.85, 0.01, 33.76], [-2.71, 1.38, 33.76], [-2.71, 4.02, 33.76], [-2.71, 2.7, 31.8], [-0.85, 4.06, 31.8], [-0.85, 1.34, 31.8], [-0.85, 0.01, 29.86], [-2.75, 1.4, 29.82], [-2.64, 4.03, 29.88], [-2.71, 2.78, 27.98], [-0.87, 4.0, 27.62], [-1.03, 1.3, 27.86], [-0.77, 0.07, 25.81], [-2.5, 1.4, 25.55], [-4.26, 3.99, 25.26]], "relaxed_positions_A": [[-5.07, 0.73, 7.0], [-7.56, 4.64, 7.0], [-6.84, 0.9, 6.83], [-9.32, 4.48, 6.83], [-4.97, 3.57, 8.31], [-7.46, 1.8, 8.31], [-6.87, 3.58, 8.35], [-9.35, 1.79, 8.35], [-4.98, 0.89, 9.93], [-7.47, 4.48, 9.93], [-6.88, 0.91, 9.91], [-9.37, 4.47, 9.91], [-4.98, 3.58, 11.46], [-7.47, 1.79, 11.46], [-6.88, 3.58, 11.46], [-9.36, 1.79, 11.46], [-4.98, 0.9, 13.01], [-7.47, 4.48, 13.01], [-6.88, 0.9, 13.01], [-9.36, 4.48, 13.01], [-4.98, 3.58, 14.56], [-7.47, 1.79, 14.56], [-6.88, 3.58, 14.56], [-9.36, 1.79, 14.56], [-4.98, 0.9, 16.11], [-7.47, 4.48, 16.11], [-6.88, 0.9, 16.11], [-9.36, 4.48, 16.11], [-4.98, 3.58, 17.66], [-7.47, 1.79, 17.66], [-6.88, 3.58, 17.66], [-9.36, 1.79, 17.66], [-4.98, 0.9, 19.2], [-7.46, 4.49, 19.21], [-6.88, 0.91, 19.22], [-9.36, 4.47, 19.22], [-4.97, 3.59, 20.76], [-7.47, 1.83, 20.75], [-6.88, 3.63, 20.78], [-9.37, 1.78, 20.79], [-4.98, 0.9, 22.28], [-7.47, 4.57, 22.33], [-6.87, 0.99, 22.32], [-9.37, 4.44, 22.38], [-5.06, 3.52, 23.76], [-7.46, 2.08, 23.74], [-6.88, 3.81, 23.9], [-9.25, 1.73, 23.91], [-0.1, 0.73, 7.0], [-2.59, 4.64, 7.0], [-1.86, 0.9, 6.83], [-4.35, 4.48, 6.83], [-14.91, 3.57, 8.31], [-2.48, 1.8, 8.31], [-1.89, 3.58, 8.35], [-4.38, 1.79, 8.35], [-0.01, 0.89, 9.93], [-2.49, 4.48, 9.93], [-1.91, 0.91, 9.91], [-4.39, 4.47, 9.91], [-0.01, 3.58, 11.46], [-2.49, 1.79, 11.46], [-1.9, 3.58, 11.46], [-4.39, 1.79, 11.46], [-0.01, 0.9, 13.01], [-2.49, 4.48, 13.01], [-1.91, 0.9, 13.01], [-4.39, 4.48, 13.01], [-0.01, 3.58, 14.56], [-2.49, 1.79, 14.56], [-1.91, 3.58, 14.56], [-4.39, 1.79, 14.56], [-0.01, 0.9, 16.11], [-2.49, 4.48, 16.11], [-1.91, 0.9, 16.11], [-4.39, 4.48, 16.11], [-0.01, 3.58, 17.66], [-2.49, 1.79, 17.66], [-1.91, 3.58, 17.66], [-4.39, 1.79, 17.66], [-0.01, 0.88, 19.21], [-2.49, 4.48, 19.22], [-1.9, 0.9, 19.22], [-4.39, 4.48, 19.21], [-0.01, 3.54, 20.75], [-2.49, 1.8, 20.77], [-1.91, 3.6, 20.79], [-4.39, 1.8, 20.73], [-0.01, 0.8, 22.34], [-2.47, 4.5, 22.39], [-1.91, 0.93, 22.38], [-4.37, 4.49, 22.32], [-14.92, 3.29, 23.74], [-2.62, 2.01, 23.79], [-1.79, 3.64, 23.91], [-4.43, 1.81, 23.76], [-10.05, 0.73, 7.0], [-12.53, 4.64, 7.0], [-11.81, 0.9, 6.83], [-14.29, 4.48, 6.83], [-9.94, 3.57, 8.31], [-12.43, 1.8, 8.31], [-11.84, 3.58, 8.35], [-14.32, 1.79, 8.35], [-9.95, 0.89, 9.93], [-12.44, 4.48, 9.93], [-11.85, 0.91, 9.91], [-14.34, 4.47, 9.91], [-9.95, 3.58, 11.46], [-12.44, 1.79, 11.46], [-11.85, 3.58, 11.46], [-14.33, 1.79, 11.46], [-9.95, 0.9, 13.01], [-12.44, 4.48, 13.01], [-11.85, 0.9, 13.01], [-14.34, 4.48, 13.01], [-9.95, 3.58, 14.56], [-12.44, 1.79, 14.56], [-11.85, 3.58, 14.56], [-14.34, 1.79, 14.56], [-9.95, 0.9, 16.11], [-12.44, 4.48, 16.11], [-11.85, 0.9, 16.11], [-14.34, 4.48, 16.11], [-9.95, 3.58, 17.66], [-12.44, 1.79, 17.66], [-11.85, 3.58, 17.66], [-14.34, 1.79, 17.66], [-9.95, 0.89, 19.22], [-12.44, 4.47, 19.2], [-11.85, 0.89, 19.21], [-14.34, 4.46, 19.22], [-9.95, 3.57, 20.77], [-12.43, 1.78, 20.76], [-11.84, 3.57, 20.73], [-14.34, 1.74, 20.78], [-9.92, 0.87, 22.39], [-12.44, 4.47, 22.28], [-11.83, 0.88, 22.32], [-14.33, 4.39, 22.32], [-10.07, 3.37, 23.79], [-12.51, 1.86, 23.76], [-11.88, 3.56, 23.76], [-14.33, 1.57, 23.9], [-6.45, 2.7, 43.28], [-4.59, 4.0, 43.47], [-4.59, 1.4, 43.48], [-4.59, 0.01, 41.57], [-6.45, 1.37, 41.47], [-6.45, 4.03, 41.47], [-6.46, 2.7, 39.51], [-4.59, 4.06, 39.54], [-4.59, 1.33, 39.54], [-4.59, 0.01, 37.58], [-6.46, 1.38, 37.58], [-6.46, 4.02, 37.58], [-6.46, 2.7, 35.62], [-4.59, 4.06, 35.62], [-4.59, 1.33, 35.62], [-4.59, 0.01, 33.66], [-6.46, 1.38, 33.66], [-6.46, 4.02, 33.66], [-6.46, 2.7, 31.71], [-4.59, 4.06, 31.71], [-4.59, 1.33, 31.71], [-4.6, 0.06, 29.75], [-6.49, 1.44, 29.7], [-6.46, 4.06, 29.75], [-6.5, 2.91, 27.8], [-4.31, 4.28, 27.89], [-4.64, 1.61, 27.75], [-4.76, 0.61, 25.78], [-6.8, 1.61, 25.41], [-6.41, 4.87, 26.8], [-10.18, 2.7, 43.28], [-8.32, 4.0, 43.47], [-8.32, 1.4, 43.48], [-8.32, 0.01, 41.57], [-10.18, 1.37, 41.47], [-10.18, 4.03, 41.47], [-10.18, 2.7, 39.51], [-8.32, 4.06, 39.54], [-8.32, 1.33, 39.54], [-8.32, 0.01, 37.58], [-10.18, 1.38, 37.58], [-10.18, 4.02, 37.58], [-10.18, 2.7, 35.62], [-8.32, 4.06, 35.62], [-8.32, 1.33, 35.62], [-8.32, 0.01, 33.66], [-10.18, 1.38, 33.66], [-10.18, 4.02, 33.66], [-10.18, 2.7, 31.71], [-8.32, 4.06, 31.71], [-8.32, 1.33, 31.71], [-8.32, 0.03, 29.72], [-10.12, 1.36, 29.82], [-10.22, 4.01, 29.76], [-10.2, 2.63, 27.89], [-8.5, 4.05, 27.81], [-8.38, 1.35, 27.63], [-8.22, 5.3, 25.73], [-11.75, 1.42, 25.31], [-9.99, 3.99, 25.57], [-13.91, 2.7, 43.28], [-12.05, 4.0, 43.47], [-12.05, 1.4, 43.48], [-12.05, 0.01, 41.57], [-13.91, 1.37, 41.47], [-13.91, 4.03, 41.47], [-13.91, 2.7, 39.51], [-12.05, 4.06, 39.54], [-12.05, 1.33, 39.54], [-12.05, 0.01, 37.58], [-13.91, 1.38, 37.58], [-13.91, 4.02, 37.58], [-13.91, 2.7, 35.62], [-12.05, 4.06, 35.62], [-12.05, 1.33, 35.62], [-12.05, 0.01, 33.66], [-13.91, 1.38, 33.66], [-13.91, 4.02, 33.66], [-13.91, 2.7, 31.71], [-12.05, 4.06, 31.71], [-12.05, 1.33, 31.71], [-12.06, 5.34, 29.76], [-13.93, 1.33, 29.77], [-13.94, 3.96, 29.7], [-13.93, 2.49, 27.81], [-12.08, 3.85, 27.75], [-11.85, 1.23, 27.95], [-12.23, 4.76, 25.75], [-13.86, 0.52, 26.78], [-14.26, 3.76, 25.41], [-2.72, 2.7, 43.28], [-0.86, 4.0, 43.47], [-0.86, 1.4, 43.48], [-0.86, 0.01, 41.57], [-2.73, 1.37, 41.47], [-2.73, 4.03, 41.47], [-2.73, 2.7, 39.51], [-0.86, 4.06, 39.54], [-0.86, 1.33, 39.54], [-0.86, 0.01, 37.58], [-2.73, 1.38, 37.58], [-2.73, 4.02, 37.58], [-2.73, 2.7, 35.62], [-0.86, 4.06, 35.62], [-0.86, 1.33, 35.62], [-0.86, 0.01, 33.66], [-2.73, 1.38, 33.66], [-2.73, 4.02, 33.66], [-2.73, 2.7, 31.71], [-0.86, 4.06, 31.71], [-0.86, 1.33, 31.71], [-0.86, -0.0, 29.72], [-2.76, 1.4, 29.76], [-2.67, 4.03, 29.82], [-2.73, 2.78, 27.89], [-0.91, 4.05, 27.64], [-1.03, 1.36, 27.81], [-0.76, 0.09, 25.73], [-2.53, 1.39, 25.58], [-4.3, 3.96, 25.3]], "largest_force_eV_per_A": 0.049}, "notes_on_the_results": {"warnings": ["The joined cell has rearranged, moving an atom of F in CaF₂ by 1.7 Å, and another search could end elsewhere.", "The crystals have begun to react or mix, and the values include that. These atoms have lost at least half of their shortest bonds to their own crystal, and are bonded to the other: 2 F of CaF₂ (from Ca to Al)."]}, "run_times": ["structure search with the learned potential PET-MAD and D3 (264 atoms): 629 s on 16 vCPUs (AMD EPYC).", "r²SCAN+rVV10 potentials and edges of a bulk crystal in our DFT code, 2 runs (3 to 4 atoms): 4 to 9 s each on 16 vCPUs (AMD EPYC, Intel Xeon).", "HSE06 band edges of a bulk crystal in our DFT code, 2 runs (3 to 4 atoms): 5 to 8 s each on 16 vCPUs (Intel Xeon).", "r²SCAN+rVV10 relaxation of a slab in our DFT code, 3 runs (120 to 264 atoms): 100 to 1,017 s each on 16 vCPUs (AMD EPYC).", "r²SCAN+rVV10 single point of a slab in our DFT code, 3 runs (120 to 264 atoms): 38 to 223 s each on 16 vCPUs (AMD EPYC)."]}